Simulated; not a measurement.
{"film": "amorphous Ga–Zn oxide (Ga:Zn = 1:5)", "defect": "an oxygen vacancy", "series": "Oxygen vacancies in amorphous Ga–Zn oxide (Ga:Zn = 1:5), from site to site", "method": "Plane-wave PAW DFT in our DFT code, at the one k-point (¼, ¼, ¼) and at the film's own fixed lattice. r²SCAN found the structures, with the middle of a smooth cutoff at 330 eV in the searches and then at 540 eV. HSE06, DD-PBE0 and HISS are single points at those structures, at 510 eV. DD-PBE0 has 1/ε∞ = 0.288 of exact exchange, by the film's calculated ε∞, and HISS is a double range-separated hybrid. An even number of electrons was relaxed without spin, and then tested for a lower magnetic state in r²SCAN, but in the hybrids only at saddles with a narrow gap. \"HSE06, relaxed\" is no single point, but has each structure converged again in HSE06. At each charge DFT relaxed starting structures about the site, and for a full shell that stayed there a learned potential proposed more. The lowest form at the site was taken, which needn't be the lowest in the cell. Where hops were searched, it then settled, step by step, into any lower minimum that it reaches with its electrons kept, either over less than 0.2 eV or, if that minimum is no hop away, by a way no higher than its lowest hop. Values are for the settled form unless they say otherwise. A vacancy lies at that O site of the perfect film which is left over when all O are matched to those by the least movement, so it can move while trapped electrons stay on some of the same metals. An ionised one often settles at another site, and its main level then includes that move. Annealing, which wasn't done, would let an ionised one find lower sites and the glass close up further about it, and so raise its levels. A hop moves an O or H by over 1.5 Å to another site, or changes what an H is bonded to. It keeps any trapped electrons at every minimum and saddle on its way, and in r²SCAN has a barrier back of at least 0.15 eV. Its barrier is r²SCAN's highest saddle over the start, with no zero-point energy or correction for images. Where it has several, those within 0.1 eV of that one were tested too, and some lower ones, as where its prefactor is large. Its rate adds the waiting time over any of them that lengthens the wait by a quarter or more in some method. An untested one may still be the slowest. A rate is along that one way, and counts no time in any minimum but the start. A hop's end may fall further. A single hop may be undone, so these aren't the activation energies of diffusion. Climbing-image nudged elastic bands (NEBs) ran towards the likeliest neighbouring minima. A saddle was sought at each hump, and any that converged was relaxed down both sides, until saddles, or NEBs with no hump, joined the two ends, or a few rounds had run. The lowest hops found are given, with each sort of end in turn. Rates are from harmonic transition-state theory with quantum modes and no thermal expansion, times Skodje and Truhlar's tunnelling factor for a parabolic barrier. A prefactor is one saddle's rate divided by exp(−barrier/kT), so it includes the zero-point energy, which the barrier leaves out. Every method's rate has r²SCAN's prefactor, in which any other mode within 15 cm⁻¹ of zero counts as 15. The modes are the whole cell's, at the lower cutoff. Structures and charges are r²SCAN's. In, Ga and Zn count as bonded to O within 2.65, 2.35 and 2.5 Å, and to H within 2.45, 2.2 and 2.25. A bond to O is broken or made if it passes that by 0.15 Å on both sides. Coordinates are in Å from the O, the vacant site, the H or the middle of two H.", "film's_making": "The film is modelled by 7 cubic, periodic and stoichiometric cells of 150 atoms, with no surface and no hydrogen of their own. A learned potential cooled each from a melt, at 30 K/ps from 1,900 to 700 K, at no pressure. Most compositions were cooled more slowly, but those like this one then tend to crystallise. 1 more of this film's cells was dropped for beginning to crystallise. r²SCAN relaxed the cells to zero pressure, though a cube keeps a shear stress of about 1 GPa, and aged them: it put a vacancy (neutral, and +2) or a proton at each O, or a hydride beside each metal atom, relaxed, undid that and relaxed again, and kept any form that was over 0.04 eV lower with no O–O or metal–metal bond. A wider search can still find lower ones. A sputtered or ALD film isn't made so, and its structure may differ.", "known_errors": "At 34 sites r²SCAN's search was repeated with twice the effort and another seed. Of their 50 lowest barriers, 37 stayed within 0.05 eV. The rest moved by a median of 24%, and three several-fold, mostly as the defect began in another form. At the full cutoff and with opposite finite differences, 12 hops' r²SCAN prefactors moved by 0.08 of a decade (root mean square; 20%), but the harmonic approximation itself wasn't tested. Converged again in cells eight times as large, in r²SCAN at the lower cutoff, 61 barriers moved by 0.10 eV (root mean square; 12% of their mean), and most where the defect rearranges the film widely. Nine more had saddles whose filled level lay over r²SCAN's conduction edge or within 0.3 eV of it, and at least four of those ionised. Even with their electrons kept at the defect, the nine fell by 25% on average (17% in HSE06 at those structures), and two by over 75%. At the same structures, 31 r²SCAN barriers differed in VASP by 0.05 eV (root mean square; 6%). Against the RPA at the same structures, 36 barriers of defects with H were on average 12% lower in r²SCAN, and 7 to 8% in HSE06 and DD-PBE0, while HISS's scattered by 12%. For 24 of bare vacancies, the root mean square difference was 5% in HSE06 and DD-PBE0, 10% in r²SCAN and 14% in HISS. ", "lab_check": "We found no measured barrier or rate that is known to be this defect's, so these values are unchecked. Models of films' anneals and transistors' drift that were built on like calculations have missed their tests against measurements.", "cell": {"atoms": "Ga12 Zn60 O78", "side_Å": 12.29, "film's_density_g/cm³": 5.27}, "site": "cell 7, site 131 (GaZn3), an O that was chosen at random, apart from its cell's others", "charges": [{"charge": "+2", "start": {"vacant_O_site_in_the_perfect_film,_which_isn't_the_chosen_one": {"its_metals_(and_how_many_O_each_has)": "Ga at 1.86 Å (4 O), Ga at 1.87 Å (4 O), Zn at 1.92 Å (4 O)", "Bader_charge_e": -1.31, "electron's_potential_energy_over_the_mean_at_O_eV": -0.35}}, "search": "19 relaxations at neighbouring places, 67 NEBs and 71 saddles", "hops": [{"hop": "the vacancy moves", "saddles_on_the_way": 1, "film's_change": {"furthest_move": "O by 2.28 Å", "move_over_0.5_Å": "3 O, 1 Ga and 1 Zn", "bonds_broken": "4 Zn–O", "bonds_made": "1 Ga–O and 3 Zn–O"}, "saddle": {"its_unstable_mode_moves_most": "O", "moving_O's_metals": "Ga at 1.80 Å (4 O), Zn at 1.92 Å (4 O)", "atoms_within_3.5_Å_of_the_moving_O_xyz": "O 0.00 0.00 0.00; Ga -1.19 0.90 1.02; Zn 1.08 -0.84 -1.34; Zn -1.83 -1.86 -0.74; O -1.81 -0.43 2.15; O -2.13 2.20 0.06; O 3.03 -0.25 -0.96; O -1.09 -2.94 0.70; O -2.93 -0.47 -1.46; Zn 1.66 1.03 2.70; O 0.98 -2.96 -1.52; O 1.11 -0.39 -3.27", "imaginary_wavenumber_cm⁻¹": 113}, "end": {"metals_about_the_emptied_site": "GaZn2"}, "end_over_the_start_eV": {"r²SCAN": -0.25, "HSE06": -0.33, "DD-PBE0": -0.33, "HISS": -0.26, "HSE06, relaxed": -0.32}, "barrier_eV": {"r²SCAN": 0.45, "HSE06": 0.49, "DD-PBE0": 0.52, "HISS": 0.63, "HSE06, relaxed": 0.5}, "barrier's_range_across_methods": {"eV": 0.18, "percent_of_their_mean": 35}, "zero-point_change_eV": -0.06, "rates": {"100 °C": {"prefactor_THz": 63.0, "log10_of_the_rate_per_second": {"r²SCAN": 7.7, "HSE06": 7.2, "DD-PBE0": 6.8, "HISS": 5.3, "HSE06, relaxed": 7.1}, "range_in_decades": 2.5}, "250 °C": {"prefactor_THz": 51.0, "log10_of_the_rate_per_second": {"r²SCAN": 9.4, "HSE06": 9.0, "DD-PBE0": 8.7, "HISS": 7.6, "HSE06, relaxed": 8.9}, "range_in_decades": 1.8}, "400 °C": {"prefactor_THz": 46.0, "log10_of_the_rate_per_second": {"r²SCAN": 10.3, "HSE06": 10.0, "DD-PBE0": 9.8, "HISS": 8.9, "HSE06, relaxed": 9.9}, "range_in_decades": 1.4}}}, {"hop": "the vacancy moves", "saddles_on_the_way": 5, "at_the_highest": "a rearrangement on the way", "film's_change": {"furthest_move": "O by 1.79 Å", "move_over_0.5_Å": "12 O, 5 Zn and 6 Ga", "bonds_broken": "6 Ga–O and 7 Zn–O", "bonds_made": "6 Ga–O and 8 Zn–O"}, "saddle": {"its_unstable_mode_moves_most": "Ga", "moving_O's_metals": "Ga at 1.91 Å (4 O), Zn at 1.98 Å (4 O), Zn at 2.03 Å (4 O)", "atoms_within_3.5_Å_of_the_moving_O_xyz": "O 0.00 0.00 0.00; Ga -1.28 -1.08 -0.93; Zn -1.11 1.18 1.14; Zn 0.58 -1.67 1.00; O -1.34 -2.32 0.48; O -2.69 0.05 1.08; O -2.63 0.02 -1.67; Zn -1.96 -1.44 2.15; Ga 0.75 1.55 -2.80; O 1.92 2.16 -1.63; O -0.85 -2.26 -2.31; O 0.07 -1.78 2.88; Ga 2.36 1.28 2.08; O -1.97 2.81 0.00", "imaginary_wavenumber_cm⁻¹": 54}, "end": {"metals_about_the_emptied_site": "GaZn3"}, "end_over_the_start_eV": {"r²SCAN": 0.47, "HSE06": 0.52, "DD-PBE0": 0.57, "HISS": 0.7, "HSE06, relaxed": 0.54}, "barrier_eV": {"r²SCAN": 1.55, "HSE06": 1.61, "DD-PBE0": 1.67, "HISS": 1.86, "HSE06, relaxed": 1.63}, "barrier's_range_across_methods": {"eV": 0.31, "percent_of_their_mean": 19}, "zero-point_change_eV": -0.06, "rates": {"100 °C": {"prefactor_THz": 220.0, "log10_of_the_rate_per_second": {"r²SCAN": -6.6, "HSE06": -7.5, "DD-PBE0": -8.2, "HISS": -10.8, "HSE06, relaxed": -7.7}, "range_in_decades": 4.2}, "250 °C": {"prefactor_THz": 200.0, "log10_of_the_rate_per_second": {"r²SCAN": -0.7, "HSE06": -1.3, "DD-PBE0": -1.8, "HISS": -3.7, "HSE06, relaxed": -1.4}, "range_in_decades": 3.0}, "400 °C": {"prefactor_THz": 190.0, "log10_of_the_rate_per_second": {"r²SCAN": 2.6, "HSE06": 2.2, "DD-PBE0": 1.8, "HISS": 0.3, "HSE06, relaxed": 2.1}, "range_in_decades": 2.3}}}, {"hop": "the vacancy moves", "saddles_on_the_way": 3, "film's_change": {"furthest_move": "O by 1.75 Å", "move_over_0.5_Å": "11 O, 4 Zn and 5 Ga", "bonds_broken": "5 Ga–O and 7 Zn–O", "bonds_made": "4 Ga–O and 6 Zn–O"}, "saddle": {"its_unstable_mode_moves_most": "Ga", "moving_O's_metals": "Ga at 1.77 Å (3 O), Zn at 1.96 Å (4 O)", "atoms_within_3.5_Å_of_the_moving_O_xyz": "O 0.00 0.00 0.00; Ga -0.01 -1.68 0.57; Zn -0.77 0.67 -1.68; Ga 1.78 1.24 -1.00; O 0.33 2.32 -1.19; O 0.11 -2.91 -0.74; Zn -0.05 0.89 2.95; O 2.17 -0.05 -2.23; O 1.65 0.00 2.68; O -0.64 -0.58 -3.13; O -0.88 2.48 1.91; Ga -0.24 3.25 0.31; O -1.64 -0.32 2.83; O 2.92 1.56 0.32; O -0.01 -2.54 2.18", "imaginary_wavenumber_cm⁻¹": 139}, "end": {"metals_about_the_emptied_site": "GaZn3"}, "end_over_the_start_eV": {"r²SCAN": 0.62, "HSE06": 0.65, "DD-PBE0": 0.68, "HISS": 0.75, "HSE06, relaxed": 0.66}, "barrier_eV": {"r²SCAN": 1.79, "HSE06": 1.87, "DD-PBE0": 1.9, "HISS": 2.01, "HSE06, relaxed": 1.88}, "barrier's_range_across_methods": {"eV": 0.21, "percent_of_their_mean": 11}, "zero-point_change_eV": -0.01, "rates": {"100 °C": {"prefactor_THz": 110.0, "log10_of_the_rate_per_second": {"r²SCAN": -10.2, "HSE06": -11.2, "DD-PBE0": -11.7, "HISS": -13.1, "HSE06, relaxed": -11.4}, "range_in_decades": 2.9}, "250 °C": {"prefactor_THz": 120.0, "log10_of_the_rate_per_second": {"r²SCAN": -3.2, "HSE06": -3.9, "DD-PBE0": -4.3, "HISS": -5.3, "HSE06, relaxed": -4.0}, "range_in_decades": 2.1}, "400 °C": {"prefactor_THz": 120.0, "log10_of_the_rate_per_second": {"r²SCAN": 0.7, "HSE06": 0.1, "DD-PBE0": -0.2, "HISS": -0.9, "HSE06, relaxed": 0.0}, "range_in_decades": 1.6}}}]}, {"charge": "0", "start": {"vacant_O_site_in_the_perfect_film": {"its_metals_(and_how_many_O_each_has)": "Ga at 1.82 Å (4 O), Zn at 1.96 Å (4 O), Zn at 2.02 Å (4 O), Zn at 2.38 Å (4 O)", "Bader_charge_e": -1.3, "electron's_potential_energy_over_the_mean_at_O_eV": -0.24}, "trapped_electrons": {"of_the_highest_filled_level": "Ga with 3 O has 23% (and gains 0.75 e), Zn with 3 O has 18% (and gains 0.41 e)", "closest_of_those_metals": "Ga–Zn at 2.44 Å, against 3.10 in the perfect film"}}, "search": "13 relaxations at neighbouring places, 13 NEBs and 16 saddles", "ionising": "It can give electrons to the conduction band. In r²SCAN the lowest such way found has its top 1.55 eV over the start. That is only an upper bound, and has no rate, since the band lies well over its true edge at this k-point.", "hops": [{"hop": "the vacancy moves", "saddles_on_the_way": 1, "film's_change": {"furthest_move": "O by 2.73 Å", "move_over_0.5_Å": "1 O and 2 Zn", "bonds_broken": "4 Zn–O", "bonds_made": "1 Ga–O and 1 Zn–O"}, "saddle": {"its_unstable_mode_moves_most": "O", "moving_O's_metals": "Zn at 1.88 Å (3 O), Zn at 1.89 Å (4 O), Zn at 2.01 Å (4 O)", "atoms_within_3.5_Å_of_the_moving_O_xyz": "O 0.00 0.00 0.00; Zn 0.41 -0.78 1.66; Zn 0.27 -1.35 -1.30; Zn -1.36 1.45 -0.31; Ga 1.13 2.17 -0.28; O 1.27 2.18 1.60; O 2.33 -0.97 1.66; O -1.72 2.02 1.55; O -0.05 -0.57 -3.07; O -3.00 0.46 -0.78; O -1.74 -2.16 -1.50; Ga -0.26 1.80 2.60; Zn -2.90 -1.38 -0.08; O 0.14 0.09 3.30; O 1.88 -2.50 -1.07", "imaginary_wavenumber_cm⁻¹": 156}, "end": {"trapped_electrons": {"of_the_highest_filled_level": "Zn with 2 O has 25% (and gains 0.67 e), Zn with 3 O has 16% (and gains 0.35 e), Zn with 4 O has 4% (and gains 0.07 e)", "closest_of_those_metals": "Zn–Zn at 2.39 Å, against 3.03 in the perfect film"}, "metals_about_the_emptied_site": "Zn4"}, "end_over_the_start_eV": {"r²SCAN": -0.28, "HSE06": -0.29, "DD-PBE0": -0.26, "HISS": -0.21, "HSE06, relaxed": -0.28}, "barrier_eV": {"r²SCAN": 0.84, "HSE06": 1.07, "DD-PBE0": 1.2, "HISS": 1.39, "HSE06, relaxed": 1.08}, "barrier's_range_across_methods": {"eV": 0.55, "percent_of_their_mean": 49}, "zero-point_change_eV": -0.05, "rates": {"100 °C": {"prefactor_THz": 37.0, "log10_of_the_rate_per_second": {"HSE06": -0.9, "DD-PBE0": -2.7, "HISS": -5.2, "HSE06, relaxed": -1.0}, "range_in_decades": 4.3}, "250 °C": {"prefactor_THz": 32.0, "log10_of_the_rate_per_second": {"HSE06": 3.2, "DD-PBE0": 1.9, "HISS": 0.1, "HSE06, relaxed": 3.1}, "range_in_decades": 3.1}, "400 °C": {"prefactor_THz": 30.0, "log10_of_the_rate_per_second": {"HSE06": 5.4, "DD-PBE0": 4.5, "HISS": 3.1, "HSE06, relaxed": 5.4}, "range_in_decades": 2.4}}, "notes": ["At the saddle, in r²SCAN, the highest filled level lies over the conduction edge or within 0.3 eV of it, so in a larger cell the band may take its electrons.", "At the saddle, in HSE06, DD-PBE0 and HISS, two electrons are unpaired, though the structure was found without spin."]}]}], "note_on_the_runs": "A run of rough relaxations has up to four, with the time of all and the steps of the longest.", "run_times": ["rough r²SCAN relaxations of a search, in our DFT code, 10 runs (149 atoms): 114 to 839 s each on 4 vCPUs (AMD EPYC, Intel Xeon).", "rough r²SCAN bands, with their saddles and descents, in our DFT code, 53 runs (149 atoms): 138 to 5,952 s each on 4 vCPUs (AMD EPYC, Intel Xeon).", "rough r²SCAN bands, with their saddles and descents, in our DFT code, 27 runs (149 atoms): 85 to 1,367 s each on 8 vCPUs (AMD EPYC, AMD EPYC 9755, Intel Xeon).", "r²SCAN saddle search and single point, in our DFT code, 5 runs (149 atoms): 244 to 1,089 s each on 8 vCPUs (AMD EPYC 9755, Intel Xeon).", "single points in HSE06, DD-PBE0, HISS, with the search for lower states, in our DFT code, 6 runs (149 atoms): 38 to 280 s each on one H100.", "HSE06 saddle search and single point, in our DFT code, 2 runs (149 atoms): 27 to 35 s each on one H100.", "r²SCAN relaxation and single point, in our DFT code, 4 runs (149 atoms): 199 to 330 s each on 8 vCPUs (AMD EPYC, AMD EPYC 9755, Intel Xeon).", "HSE06 relaxation and single point, in our DFT code, 3 runs (149 atoms): 19 to 20 s each on one H100.", "the whole cell's rough r²SCAN force constants, by finite differences, in our DFT code, 6 runs (149 atoms): 130 to 194 s each on one H100.", "single points in HSE06, DD-PBE0, HISS, with the search for lower states, in our DFT code, 2 runs (149 atoms): 1,461 to 1,626 s each on 16 vCPUs (Intel Xeon Platinum 8259CL, Intel Xeon Platinum 8488C).", "HSE06 relaxation and single point, in our DFT code (149 atoms): 512 s on 16 vCPUs (Intel Xeon 6975P-C).", "HSE06 saddle search and single point, in our DFT code, 2 runs (149 atoms): 922 to 969 s each on 16 vCPUs (Intel Xeon 6975P-C)."]}